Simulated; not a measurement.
{"formula": "Zr10GeBi6", "space_group": "P-31m", "property": "orbital make-up of the electronic states", "method": {"name": "r²SCAN, with Löwdin's projections of the states", "program": "our DFT code", "known_error": "In our tests on 61 crystals, our DFT code and VASP agreed within 0.05 eV on a centre and 1 point on a share nine times in ten, but another choice of orbitals often changes a share by 10 to 60% of itself, and typically moves a centre by 0.1 eV, or by 0.3 for an early metal's d and 0.7 for a metal's p."}, "notes": ["Our DFT code projects the states on free atoms' orbitals, made orthogonal by Löwdin's method, and our own script averages over energy, so counts and shares are approximate.", "A shell's centre is the mean energy of the middle 80% of its filled states, over all its element's atoms, and its marks are the means around their 10% and 90% points. Its count includes its share of the bonds, so a formally empty shell has one too.", "Energies are from the Fermi level, and states are counted down to −17 eV. A shell may have gaps between its marks, so its centre is a mean and needn't be a level. Weight in a distant band can pull a mark far out, and the centre too.", "Densities of states are of both spins, and are converged to about 5%, except beside narrow peaks and in dips. Those at the Fermi level are averaged over about 0.1 eV, so beside a steep edge they take in its tail.", "The rest of the states lies in shells that aren't named, such as most elements' outer s, or in no orbital, as between the atoms. Most metals' empty p shells aren't projected on, so their neighbours' counts and shares take in part of that weight.", "These states are calculated without spin–orbit coupling, which would split Bi 6p."], "values": {"filled_shells": {"Zr 4d": {"electrons_per_atom": 3.2, "centre_eV": -2.05, "lower_mark_eV": -5.7, "upper_mark_eV": -0.4}, "Ge 4s": {"electrons_per_atom": 1.3, "centre_eV": -9.1, "lower_mark_eV": -9.2, "upper_mark_eV": -7.2}, "Ge 4p": {"electrons_per_atom": 3.1, "centre_eV": -2.8, "lower_mark_eV": -5.0, "upper_mark_eV": -1.4}, "Bi 6s": {"electrons_per_atom": 1.6, "centre_eV": -12.02, "lower_mark_eV": -12.7, "upper_mark_eV": -10.0}, "Bi 6p": {"electrons_per_atom": 3.5, "centre_eV": -3.82, "lower_mark_eV": -5.4, "upper_mark_eV": -2.2}}, "states_at_the_fermi_level_per_eV_per_atom": 0.58, "mean_states_per_eV_per_atom_in_ranges_from_the_fermi_level": {"−1.5 to 0 eV": 0.66, "−0.3 to 0 eV": 0.51, "0 to 0.3 eV": 0.57, "0 to 1.5 eV": 0.73}, "shares_at_the_fermi_level_percent": {"Zr 4d": 87, "Bi 6p": 6, "Bi 6s": 1, "the rest": 7}, "states_at_the_fermi_level_per_eV_per_atom_of_its_element": {"Zr 4d": 0.85, "Ge 4s": 0.012, "Ge 4p": 0.044, "Bi 6s": 0.01, "Bi 6p": 0.09}}, "structure": {"cell": {"a": 8.729, "c": 5.931}, "sites": [["Zr", "2c", "1/3", "2/3", 0], ["Zr", "2d", "1/3", "2/3", 0.5], ["Zr", "6k", 0.2531, 0, 0.2656], ["Ge", "1a", 0, 0, 0], ["Bi", "6k", 0.3899, 0, 0.7522]], "relaxed_in": "r²SCAN", "starting_structure": "a guess, made by putting other elements into another crystal's structure, and relaxing or resizing it with learned potentials"}, "ground_state": {"method": "r²SCAN", "program": "our DFT code", "energy_above_hull_meV_per_atom": 0, "magnetic_order": "none"}, "notes_on_the_results": {"notes": ["Within 1.5 eV of the Fermi level the density of states, per eV and atom and averaged over about 0.1 eV, is highest (1.31) at the upper end of that range. Within 1.5 eV of the Fermi level it is lowest (0.47) at +0.60 eV."]}, "run_times": {"this_property": ["Our DFT code, r²SCAN single point with density of states (17 atoms, 150 k-points, 891-point k-mesh for the density of states): 56 s on 16 vCPUs (AMD EPYC)."]}}